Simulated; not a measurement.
{"property": "nucleation of a metal on a surface: a small cluster, flat against heaped", "metal": "Ni", "atoms": 4, "substrate": "Si(111), with one CH₃ on each top Si atom", "series": ["Ni clusters on Si(111), with one CH₃ on each top Si atom, by the number of atoms", "Clusters of 4 atoms on Si(111), with one CH₃ on each top Si atom, by the metal", "Clusters of 4 Ni atoms, by the substrate"], "slab": "The slab was cut from the bulk crystal, with 3 bilayers and an H-capped back. The lowest bilayer and its H are held. Its cell has 99 atoms. A cluster on top may be only metastable, and bindings can't be compared between metals here.", "method": "Plane-wave PAW DFT, with a dipole correction, a 2×2 k-mesh and 0.03 eV of Gaussian smearing, from which the energies are extrapolated to none. r²SCAN+rVV10 (cutoff 510 eV) chose the structures. PBEsol (510 eV) and rev-vdW-DF2 (510 eV) relaxed those again wherever they give a value, with no wider search. All are on r²SCAN+rVV10's lattice. HSE06+D3(BJ) (510 eV) gives single points on r²SCAN+rVV10's structures. In the DFT code each final energy had a search for lower electronic states with collinear spins, which doesn't try every magnetic order. There is no spin–orbit, zero-point or thermal term, and no vibrations were calculated. The free atom is in each method's lowest state, which needn't be the real atom's.", "search": "The learned potentials PET-MAD-S v1.6.0 and PET-OMat-S v1.0.0 (with D3) and a third one relaxed 558 random, grown and altered starts, some of them as deep as the lone adatom, and any that split or came within 4.3 Å of its periodic image was dropped. r²SCAN+rVV10 at 450 eV on a 1×1 k-mesh shifted off Γ began to relax 31 of their low structures, and went on with 12, of which 7 had the full settings. A potential also chose some of the relaxations' steps, but every structure here ends on DFT's own forces (at most 0.06 eV/Å, or 0.08 in the other relaxed methods).", "definitions": "A cluster is heaped if an atom sits on top of others, or stands over 1.2 Å above one and clearly further from the slab, so an upright one counts. Any other is called flat, and can be tilted, puckered or even three-dimensional. Either may be a saddle. One under which a bond of the slab has parted counts apart, as reacted. Reactions, alloying and defects weren't searched for. But for their difference, the energies are of the lower of flat and heaped, and a positive binding is a gain.", "known_errors": "This method missed our own marks against measurements. In r²SCAN+rVV10, dimers' binding on metals had a median error of 47% (0.09 eV; always guessing the measured median gives 34%), too strong in 6 of 14, with the right sign in 10 of 11 changes over 0.1 eV. Lone atoms' binding, nearly all on metals, had a median error of 26% (0.53 eV; always guessing the measured median gives 15%), too strong in 21 of 26, with the right sign in 48 of 62 changes over 0.1 eV. Whether the flat cluster of six is the lower gave the observed wetting in 50 of 59 pairs, and wrongly said 'wets' in 9 and 'does not wet' in 0, while guessing that metals alone are wetted gets 50. No nitride, silica or passivated face was among these. A search of twice the effort from another seed, on 25 random pairs of this sort, ended over 0.1 eV lower for 8 of 129 structures and as much higher for 1 (by at most 1.2 eV, or 11% of that one's binding against free atoms). It found 6 forms that the first hadn't, and missed 3. With a denser mesh (and a metal one layer thicker) or a wider sheet, the binding per atom of 12 clusters of four against free atoms moved by at most 0.09 eV (2%). Heaped less flat moved by at most 0.11 eV (10% of its mean size), but for one case whose new search missed the lowest heap, by 2.0 eV.", "doubts": ["Some of these results are doubtful; see the notes after them."], "note": "Its flat form's atoms differ in height by 1.6 Å, so that form isn't a level layer. Its heaped form reaches 0.9 Å deeper than the flat one, into the surface or a hollow of it, and so isn't a mound on top.", "energies_eV": {"heaped less flat, for the whole cluster (positive if flat is lower)": {"r²SCAN+rVV10": 0.36, "PBEsol": 0.21, "rev-vdW-DF2": 0.28, "HSE06+D3(BJ)": 0.3}, "binding per atom, against lone adatoms": {"r²SCAN+rVV10": 0.27, "PBEsol": 0.27, "rev-vdW-DF2": 0.29, "HSE06+D3(BJ)": 0.26}, "binding of the last atom, against a lone adatom": {"r²SCAN+rVV10": 0.65, "PBEsol": 0.56, "rev-vdW-DF2": 0.63}, "energy per atom over the bulk metal": {"r²SCAN+rVV10": 0.53, "PBEsol": 0.23, "rev-vdW-DF2": 0.52}, "binding per atom, against free atoms": {"r²SCAN+rVV10": 4.32, "PBEsol": 5.23, "rev-vdW-DF2": 4.35, "HSE06+D3(BJ)": 3.46}, "binding against two clusters, of 2 and 2 atoms": {"r²SCAN+rVV10": 1.04, "PBEsol": 0.88, "rev-vdW-DF2": 0.98, "HSE06+D3(BJ)": 0.88}}, "agreement_on_the_sign": {"heaped less flat, for the whole cluster (positive if flat is lower)": "all 4 methods agree", "binding per atom, against lone adatoms": "all 4 methods agree"}, "structures_in_r²SCAN+rVV10": {"surface_cell_ang": [[11.53, 0.0], [-5.77, 9.99]], "flat": {"shape": "three-dimensional", "raised_atoms": 0, "distances_between_neighbours_ang": [2.67, 2.7, 2.7], "each_atom's_nearest_in_the_slab_ang": ["Si 2.25, Si 2.26, Si 2.32, Si 2.33, Si 2.38, Si 2.38", "Si 2.42, Si 2.43, Si 2.43, Si 2.47, Si 2.69, Si 2.70", "Si 2.25, Si 2.25, Si 2.32, Si 2.33, Si 2.38, Si 2.38", "Si 2.25, Si 2.25, Si 2.32, Si 2.33, Si 2.38, Si 2.38"], "heights_over_the_clean_slab's_highest_atom_but_H_ang": [-2.5, -4.1, -2.52, -2.52], "largest_move_of_a_slab_atom_but_H_ang": 0.23, "bader_charge_e": -1.4, "atoms'_Hirshfeld_moments_muB": [0.0, 0.0, 0.0, 0.0], "moment_of_the_cell_muB": 0.0, "highest_filled_and_lowest_empty_level_on_the_mesh_from_the_vacuum_eV": [-3.24, -3.03], "binding_within_the_cluster_lifted_off_and_frozen_eV": 4.23, "binding_of_that_frozen_cluster_to_the_slab_eV": 13.03, "distance_to_its_periodic_image_ang": 7.8, "atoms_from_its_middle_ang": ["Ni 1.87 -1.08 0.41", "Ni 0.02 -0.01 -1.19", "Ni -1.88 -1.08 0.39", "Ni -0.01 2.17 0.39"], "nearest_slab_atoms_ang": ["Si 2.00 1.16 0.22", "Si -2.01 1.16 0.21", "Si -0.01 -2.31 0.21", "Si -0.01 0.01 1.23", "Si 3.88 -2.24 0.24", "Si -3.90 -2.24 0.24", "Si -0.01 4.50 0.24", "Si 1.95 -3.36 1.09", "Si 3.87 0.01 1.09", "Si 1.92 3.38 1.08", "Si -3.90 -0.01 1.08", "Si -1.95 -3.35 1.09", "Si -1.95 3.37 1.09", "Si -0.02 -2.24 -2.16", "Si 1.93 1.13 -2.16", "Si -1.95 1.12 -2.16", "Si 1.91 -1.10 -2.91", "Si -1.94 -1.11 -2.91", "Si -0.01 2.24 -2.91", "H 2.88 -0.04 3.38", "H -1.41 2.53 3.37", "H -1.50 -2.47 3.38", "H 2.38 -2.48 3.39", "H 0.95 3.31 3.38", "H -3.35 -0.82 3.38", "Si 3.84 -2.22 -2.12"]}, "heaped": {"shape": "planar", "raised_atoms": 1, "distances_between_neighbours_ang": [2.59, 2.62, 2.78], "each_atom's_nearest_in_the_slab_ang": ["Si 2.26, Si 2.39, Si 2.40, Si 2.43, Si 2.43, Si 2.52", "Si 2.26, Si 2.29, Si 2.33, Si 2.35, Si 2.38, Si 2.43", "Si 2.29, Si 2.33, Si 2.34, Si 2.39, Si 2.42, Si 2.59", "Si 2.25, Si 2.28, Si 2.34, Si 2.37, Si 2.39, Si 2.46"], "heights_over_the_clean_slab's_highest_atom_but_H_ang": [-3.17, -5.01, -4.75, -2.72], "largest_move_of_a_slab_atom_but_H_ang": 0.44, "atoms'_Hirshfeld_moments_muB": [0.0, 0.0, 0.0, 0.0], "moment_of_the_cell_muB": 0.0, "highest_filled_and_lowest_empty_level_on_the_mesh_from_the_vacuum_eV": [-3.45, -2.88], "binding_within_the_cluster_lifted_off_and_frozen_eV": 4.26, "binding_of_that_frozen_cluster_to_the_slab_eV": 12.65, "distance_to_its_periodic_image_ang": 6.5, "atoms_from_its_middle_ang": ["Ni -0.67 -0.75 0.74", "Ni -1.02 -2.58 -1.10", "Ni 0.77 0.72 -0.84", "Ni 0.92 2.61 1.19"], "nearest_slab_atoms_ang": ["Si -1.07 1.58 1.14", "Si 1.00 -1.60 -0.93", "Si 1.21 -1.82 1.39", "Si 2.96 1.61 1.25", "Si -3.05 -1.52 -1.10", "Si -1.21 1.83 -1.17", "Si 2.85 1.74 -1.09", "Si -1.09 -0.40 -1.91", "Si 1.00 0.44 2.05", "Si -1.04 -4.94 -1.09", "Si -0.93 3.81 2.06", "Si 0.87 -3.78 -1.92", "Si 0.95 5.00 1.23", "Si 0.84 2.86 -1.90", "Si -0.88 -2.76 2.03", "Si -2.97 -3.78 -1.91", "Si -2.89 -1.61 1.24", "Si 2.87 3.85 2.06", "Si 2.80 -0.46 -1.91", "Si -2.96 0.58 2.08", "Si -1.00 -4.98 1.25", "Si 0.90 5.07 -1.11", "H 1.38 1.42 4.32"]}}, "states_in_HSE06+D3(BJ)": {"flat": {"moment_of_the_cell_muB": 0.0, "highest_filled_and_lowest_empty_level_on_the_mesh_from_the_vacuum_eV": [-3.38, -2.8]}, "heaped": {"moment_of_the_cell_muB": 0.0, "highest_filled_and_lowest_empty_level_on_the_mesh_from_the_vacuum_eV": [-3.66, -2.7]}, "clean slab": {"band_edges_from_the_vacuum_on_a_3x3_mesh_through_Gamma_eV": [-4.23, -2.56]}, "D3's_part_of_heaped_less_flat_which_can_jump_with_coordination_eV": -0.11}, "lone_adatom": {"binding_against_the_free_atom_eV": {"r²SCAN+rVV10": 4.04, "PBEsol": 4.96, "rev-vdW-DF2": 4.07, "HSE06+D3(BJ)": 3.2}, "in_r²SCAN+rVV10": {"each_atom's_nearest_in_the_slab_ang": ["Si 2.28, Si 2.28, Si 2.28, Si 2.36, Si 2.36, Si 2.36"], "heights_over_the_clean_slab's_highest_atom_but_H_ang": [-2.61], "largest_move_of_a_slab_atom_but_H_ang": 0.06, "bader_charge_e": -0.28, "atoms'_Hirshfeld_moments_muB": [0.0], "moment_of_the_cell_muB": 0.0, "highest_filled_and_lowest_empty_level_on_the_mesh_from_the_vacuum_eV": [-3.67, -2.8]}}, "free_atom's_unpaired_electrons": {"r²SCAN+rVV10": 2.0, "PBEsol": 2.0, "rev-vdW-DF2": 2.0, "HSE06+D3(BJ)": 2.0}, "bulk_metal_cohesive_energy_eV": {"r²SCAN+rVV10": 4.85, "PBEsol": 5.46, "rev-vdW-DF2": 4.88}, "clean_slab_in_r²SCAN+rVV10": {"band_edges_from_the_vacuum_on_a_3x3_mesh_through_Gamma_eV": [-3.96, -2.72]}, "other_runs": "Those of the lone adatom, the clean slab and the other references are in this pair's record of two atoms, and each smaller cluster's in its own.", "notes_on_the_results": {"doubts": ["The lone adatom lies 2.6 Å below the slab's highest atom but H, and so in the surface or a hollow of it.", "An atom of the flat cluster of 3 lies 4.4 Å below the slab's highest atom but H, and so in the surface or a hollow of it.", "An atom of the heaped cluster of 3 lies 2.6 Å below the slab's highest atom but H, and so in the surface or a hollow of it.", "An atom of the flat cluster lies 4.1 Å below the slab's highest atom but H, and so in the surface or a hollow of it.", "An atom of the heaped cluster lies 5.0 Å below the slab's highest atom but H, and so in the surface or a hollow of it.", "The cluster that the energies use lies wholly beneath the slab's top layer, so they say nothing of how the metal binds to this surface or wets it.", "The program questioned the state or energy of the free atom in rev-vdW-DF2 (unconfirmed_state)."]}, "run_times": ["relaxations with a learned potential, and not DFT, 4 runs (103 atoms): 1 to 18 s each on one shared H100.", "search for a cluster's structures on the learned potential PET-MAD-S v1.6.0 (103 atoms): 1,121 s on 8 vCPUs (Intel Xeon).", "search for a cluster's structures on the learned potential PET-OMat-S v1.0.0 (103 atoms): 792 s on 8 vCPUs (Intel Xeon).", "r²SCAN+rVV10 points of a first look at a cluster (first steps chosen on PET-MAD-S v1.6.0, corrected to them), in the DFT code, 12 runs (103 atoms): 73 to 234 s each on 8 vCPUs (AMD EPYC, AMD EPYC 9755, Intel Xeon).", "r²SCAN+rVV10 points of a first look at a cluster (first steps chosen on PET-OMat-S v1.0.0, corrected to them), in the DFT code, 9 runs (103 atoms): 84 to 223 s each on 8 vCPUs (AMD EPYC, Intel Xeon).", "r²SCAN+rVV10 points of a first look at a cluster, in the DFT code, 2 runs (103 atoms): 175 to 774 s each on 8 vCPUs (AMD EPYC, Intel Xeon).", "r²SCAN+rVV10 points that relax a cluster (first steps chosen on PET-MAD-S v1.6.0, corrected to them), in the DFT code, 7 runs (103 atoms): 27 to 115 s each on 8 vCPUs (AMD EPYC, Intel Xeon).", "r²SCAN+rVV10 points that relax a cluster, with the search for lower states (first steps chosen on PET-MAD-S v1.6.0, corrected to them), in the DFT code, 5 runs (103 atoms): 257 to 445 s each on 16 vCPUs (AMD EPYC, Intel Xeon).", "search for a cluster's structures at the lone adatom's depth, on the learned potential PET-MAD-S v1.6.0, 2 runs (103 atoms): 116 to 214 s each on 16 vCPUs (AMD EPYC).", "search for a cluster's structures at the lone adatom's depth, on the learned potential PET-OMat-S v1.0.0, 2 runs (103 atoms): 127 to 206 s each on 16 vCPUs (AMD EPYC).", "r²SCAN+rVV10 points that relax a cluster (first steps chosen on PET-OMat-S v1.0.0, corrected to them), in the DFT code, 3 runs (103 atoms): 35 to 187 s each on 8 vCPUs (AMD EPYC).", "r²SCAN+rVV10 points that relax a cluster, with the search for lower states (first steps chosen on PET-OMat-S v1.0.0, corrected to them), in the DFT code, 2 runs (103 atoms): 380 to 611 s each on 16 vCPUs (Intel Xeon).", "r²SCAN+rVV10 points of a first look at a cluster (first steps chosen on PET-MAD-S v1.6.0, corrected to them), in the DFT code, 4 runs (103 atoms): 21 to 28 s each on one H100.", "r²SCAN+rVV10 points of a first look at a cluster (first steps chosen on PET-OMat-S v1.0.0, corrected to them), in the DFT code, 4 runs (103 atoms): 18 to 25 s each on one H100.", "r²SCAN+rVV10 points that relax a cluster (first steps chosen on PET-MAD-S v1.6.0, corrected to them), in the DFT code (103 atoms): 17 s on one H100.", "r²SCAN+rVV10 points that relax a cluster (first steps chosen on PET-OMat-S v1.0.0, corrected to them), in the DFT code (103 atoms): 15 s on one H100.", "PBEsol points that relax a cluster, with the search for lower states (first steps chosen on PET-MAD-S v1.6.0, corrected to them), in the DFT code, 2 runs (103 atoms): 111 to 235 s each on 16 vCPUs (AMD EPYC, Intel Xeon).", "rev-vdW-DF2 points that relax a cluster, with the search for lower states (first steps chosen on PET-MAD-S v1.6.0, corrected to them), in the DFT code, 2 runs (103 atoms): 249 to 268 s each on 16 vCPUs (Intel Xeon).", "HSE06+D3(BJ) single point of a cluster on its slab, with the search for lower states, in the DFT code, 2 runs (103 atoms): 66 to 76 s each on one H100.", "r²SCAN+rVV10 single points of a cluster lifted off its slab, with the search for lower states, in the DFT code, 2 runs (4 atoms): 956 to 1,518 s each on 8 vCPUs (AMD EPYC, Intel Xeon)."]}